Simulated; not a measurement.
{"formula": "TiPd4Au4", "space_group": "I4/mmm", "property": "Bader charges", "method": {"name": "r²SCAN, with Bader's analysis of the density", "program": "our DFT code", "known_error": "In our tests on over 100 crystals, our DFT code's and VASP's mean charges of an element differed by 0.01 e in the median, and by about 0.3 e at most, in perchlorates, where our DFT code's match a calculation with all the electrons."}, "notes": ["A Bader charge is not an oxidation state: in a salt it's usually smaller, and in an alloy it also counts how the atoms share the space.", "Our own script averages the atoms' charges, and gives any maximum of the density on a bond between two like atoms of a non-metal or metalloid to those atoms.", "Electrons between the atoms, as in an electride, count as an atom's unless the density has a maximum there.", "The values leave out spin–orbit coupling."], "structure": {"cell": {"a": 8.641, "c": 3.859}, "sites": [["Ti", "2a", 0, 0, 0], ["Pd", "8h", 0.3415, 0.3415, 0], ["Au", "8i", 0.3272, 0, 0]], "relaxed_in": "r²SCAN", "starting_structure": "a guess, made by putting other elements into another crystal's structure, and relaxing or resizing it with learned potentials"}, "values": {"mean_charges_e": {"Ti": 1.65, "Pd": -0.18, "Au": -0.23}, "mean_basin_volumes_Å3": {"Ti": 9.4, "Pd": 15.8, "Au": 17.9}}, "ground_state": {"method": "r²SCAN", "program": "our DFT code", "energy_above_hull_meV_per_atom": 0, "magnetic_order": "none"}, "run_times": {"this_property": ["Our DFT code, r²SCAN single point with Bader charges (9 atoms, 648 k-points): 24 s on 4 vCPUs (AMD EPYC)."]}}